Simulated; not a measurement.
{"material": "R-3 YI₃(0001) on P2₁/c XeF₄(100)", "family": "junctions of semiconductors and insulators", "design": {"substrate": "XeF4", "film": "YI3", "fit": 1}, "method": "One abrupt interface between two stoichiometric slabs in vacuum, at 0 K, with the film strained to the substrate. Indices are on the axes of each space group's standard setting. Each crystal was relaxed beforehand in r²SCAN+rVV10 in VASP. The learned potential PET-MAD ranked its faces and endings, and with D3 chose the arrangement, and but for magnetic metals and some other magnets set the film's thinning and inner displacements and each slab's far face, which DFT holds as they are. r²SCAN+rVV10 in our DFT code (PAW, 480 eV, dipole correction) relaxed up to 6 Å on each side of the interface, and the same atoms of each slab alone, for up to three pairs of endings. The values are those of the pair with the highest work of separation less the cost of its two cuts, which is the potential's less what the bare slabs gain in DFT. Band edges are those of the unstrained bulk crystals in HSE06, plus any spin–orbit shift from r²SCAN in VASP, lined up by the atoms' potentials in each slab's middle, and followed to the interface along any field there.", "check_against_measurements": {"summary": "The valence offsets were compared with published measurements on 103 pairs, whatever face was measured, and the conduction offsets on 40, many of them derived from measured gaps. They were 0.91 and 0.93 eV off (root mean square). Half of the valence offsets were within 0.38 eV, but 19 missed by over 1 eV, and the worst by 3.9 eV. Sorted afterwards, those with a face that is said to be made neutral by a partly filled plane, or with a warning of a field, did no better than predicting no change, and those with a gap of over 6 eV were about 1.2 eV off. The work and the dipole are unchecked. About a fifth of the library was added after this comparison: most of its magnets, ordered alloys and semimetals, every crystal of over 24 atoms, and those with Pr, Nd or a noble gas.", "properties": {"valence offset": {"bar": "missed, with a mean error in a change of 0.92 eV, against a bar of 0.35 and 1.76 for predicting no change", "least_change_taken_as_resolved": "0.95 eV"}, "conduction offset": {"bar": "missed, with a mean error in a change of 0.70 eV, against a bar of 0.35 and 1.42 for predicting no change", "least_change_taken_as_resolved": "0.95 eV"}}}, "known_limit": "Our DFT code often warns that a k-mesh, which is shifted off Γ, lacks the crystal's symmetry. For 107 bulk crystals with that warning, the HSE06 gaps were within 0.1 eV of VASP's. Its effect on the slabs is untested.", "warnings": ["Nothing tests how far the two crystals would react in time, or whether this interface could be grown. Other faces, endings or oxygen contents can give very different values."], "substrate": {"formula": "XeF4", "space_group": "P2_1/c", "lattice_lengths_A": [4.811, 5.646, 6.76], "face": "(100)", "cells_in_the_ending": 1, "outer_planes_before_relaxing": "F₂, Xe₂F₂ at 1.6 Å, F₂ at 2.0 Å", "on_the_relaxed_bare_face": "each element's outermost atom lies at a depth of 0.0 Å for F and 1.8 Å for Xe", "hse06_gap_eV": 4.65, "r2scan_rvv10_gap_without_spin_orbit_coupling_eV": 3.49, "spin_orbit_coupling_included": true, "bare_ionisation_energy_eV": 9.8, "bare_electron_affinity_eV": 5.15}, "film": {"formula": "YI3", "space_group": "R-3", "lattice_lengths_A": [7.508, 7.508, 20.867], "face": "(0001)", "cells_in_the_ending": 1, "outer_planes_before_relaxing": "I₃, Y₂ at 1.8 Å", "on_the_relaxed_bare_face": "each element's outermost atom lies at a depth of 0.0 Å for I and 1.7 Å for Y", "note": "The lattice lengths are the unstrained crystal's, and the bare levels the strained film's.", "hse06_gap_eV": 3.38, "r2scan_rvv10_gap_without_spin_orbit_coupling_eV": 3.11, "spin_orbit_coupling_included": true, "bare_ionisation_energy_eV": 6.72, "bare_electron_affinity_eV": 3.33}, "fit": "3 cells of YI₃(0001) on 4 of XeF₄(100), with [01-10] along [021], in 152.7 Å² and 272 atoms; the film is strained by +4.0% and +0.3% in the plane and −0.9% along its normal", "values": {"valence_offset_eV": 2.93, "conduction_offset_eV": 1.66, "work_of_separation_J_per_m2": 0.12, "shortest_distance_across_A": 3.05, "interface_dipole_eV": -0.15, "alignment": "staggered (type II), with the lower conduction edge in XeF₄ and the higher valence edge in YI₃"}, "standard_errors": {}, "definitions": {"valence_offset_eV": "The film's valence edge less the substrate's.", "conduction_offset_eV": "The film's conduction edge less the substrate's.", "work_of_separation_J_per_m2": "The energy to part the interface into two relaxed slabs, with the film still strained.", "shortest_distance_across_A": "The shortest distance between an atom of the substrate and one of the film.", "interface_dipole_eV": "How far joining raises the film's levels against the substrate's, from where a common vacuum level puts them."}, "search": ["the learned potential PET-MAD, with D3's dispersion, relaxed 32 placings, and has a work of separation of 0.28 J/m² for this one", "XeF₄ ends, before relaxing and in one cell of its face, in F₂, Xe₂F₂ at 1.6 Å, F₂ at 2.0 Å", "YI₃ ends, before relaxing and in one cell of its face, in I₃, Y₂ at 1.8 Å"], "other_endings": [], "bonding": "shortest distance across 3.05 Å (I–F, the film's atom first); contacts within 1.17 times their covalent radii and 0.7 Å of both atoms' shortest: none", "structure": {"cell_A": [[11.293, 6.76, 0.0], [-11.293, 6.76, 0.0], [0.0, 0.0, 53.76]], "symbols": "F F F F Xe Xe F F F F F F F F Xe Xe F F F F F F F F Xe Xe F F F F F F F F Xe Xe F F F F F F F F Xe Xe F F F F F F F F Xe Xe F F F F F F F F Xe Xe F F F F F F F F Xe Xe F F F F F F F F Xe Xe F F F F F F F F Xe Xe F F F F F F F F Xe Xe F F F F F F F F Xe Xe F F F F F F F F Xe Xe F F F F F F F F Xe Xe F F F F F F F F Xe Xe F F F F F F F F Xe Xe F F F F F F F F Xe Xe F F F F F F F F Xe Xe F F F F F F F F Xe Xe F F F F F F F F Xe Xe F F F F I I I Y Y I I I I I I Y Y I I I I I I Y Y I I I I I I Y Y I I I I I I Y Y I I I I I I Y Y I I I I I I Y Y I I I I I I Y Y I I I I I I Y Y I I I", "substrate_atoms": 200, "positions_from_the_learned_potential_A": [[-0.59, 11.15, 7.12], [-2.17, 7.74, 7.13], [8.42, 5.53, 8.66], [-5.58, 8.91, 8.64], [-2.84, 7.5, 8.96], [5.68, 4.12, 8.95], [-2.78, 9.47, 9.19], [-0.02, 12.85, 9.2], [6.38, 3.85, 10.78], [-3.56, 7.26, 10.78], [-0.85, 8.08, 11.25], [-1.96, 11.44, 11.25], [-2.94, 9.34, 12.77], [5.76, 5.96, 12.77], [-2.82, 11.29, 13.03], [-5.65, 7.91, 13.03], [8.58, 6.49, 13.29], [-0.11, 9.87, 13.29], [-4.75, 7.76, 14.78], [-3.72, 11.14, 14.78], [-0.89, 12.19, 15.3], [-1.93, 8.81, 15.3], [8.36, 6.7, 16.79], [-5.53, 10.08, 16.79], [-2.82, 8.65, 17.05], [5.65, 5.28, 17.05], [-2.71, 10.61, 17.31], [-0.11, 7.23, 17.31], [6.54, 5.12, 18.8], [-3.72, 8.5, 18.8], [-0.89, 9.55, 19.33], [9.36, 6.17, 19.33], [-2.94, 10.82, 20.82], [-5.53, 7.44, 20.82], [8.47, 6.02, 21.08], [-5.65, 9.4, 21.08], [-2.71, 7.97, 21.34], [-0.11, 11.35, 21.34], [-4.8, 9.22, 22.87], [7.61, 5.87, 22.87], [-0.73, 6.65, 23.37], [-2.17, 10.08, 23.28], [-2.84, 7.88, 24.89], [5.71, 4.53, 24.99], [-2.79, 9.84, 25.12], [-5.67, 6.58, 25.09], [-2.76, 11.81, 25.47], [-0.05, 8.55, 25.39], [6.59, 6.39, 26.89], [-3.38, 9.55, 27.01], [5.05, 4.39, 7.12], [-7.82, 7.74, 7.13], [2.77, 5.53, 8.66], [0.07, 2.15, 8.64], [-8.48, 7.5, 8.96], [0.03, 4.12, 8.95], [2.86, 2.71, 9.19], [5.63, 6.09, 9.2], [0.73, 3.85, 10.78], [-9.2, 7.26, 10.78], [-6.5, 8.08, 11.25], [3.69, 4.68, 11.25], [2.71, 2.58, 12.77], [0.11, 5.96, 12.77], [2.82, 4.53, 13.03], [0.0, 1.15, 13.03], [2.94, 6.49, 13.29], [-5.76, 9.87, 13.29], [0.89, 1.0, 14.78], [1.93, 4.38, 14.78], [4.75, 5.43, 15.3], [-7.58, 8.81, 15.3], [2.71, 6.7, 16.79], [0.11, 3.32, 16.79], [2.82, 1.9, 17.05], [-0.0, 5.28, 17.05], [2.94, 3.85, 17.31], [-5.76, 7.23, 17.31], [0.89, 5.12, 18.8], [1.93, 1.74, 18.8], [-6.54, 9.55, 19.33], [3.72, 6.17, 19.33], [2.71, 4.06, 20.82], [0.11, 0.68, 20.82], [2.82, 6.02, 21.08], [-0.0, 2.64, 21.08], [-8.36, 7.97, 21.34], [5.53, 4.59, 21.34], [0.89, 2.52, 22.85], [1.97, 5.86, 22.86], [-6.49, 6.79, 23.32], [3.57, 3.35, 23.4], [-8.52, 7.93, 25.02], [0.05, 4.57, 25.19], [2.85, 3.14, 25.22], [-0.14, 13.25, 25.07], [2.9, 5.11, 25.56], [-5.72, 8.54, 25.45], [0.63, 6.55, 27.08], [2.19, 2.89, 27.08], [-6.24, 4.39, 7.12], [3.47, 7.74, 7.13], [-8.52, 5.53, 8.66], [0.07, 8.91, 8.64], [2.81, 7.5, 8.96], [0.03, 10.88, 8.95], [2.86, 9.47, 9.19], [-5.66, 6.09, 9.2], [0.73, 10.61, 10.78], [2.09, 7.26, 10.78], [4.8, 8.08, 11.25], [-7.61, 4.68, 11.25], [2.71, 9.34, 12.77], [0.11, 12.72, 12.77], [2.82, 11.29, 13.03], [0.0, 7.91, 13.03], [-8.36, 6.49, 13.29], [5.53, 9.87, 13.29], [0.89, 7.76, 14.78], [1.93, 11.14, 14.78], [-6.54, 5.43, 15.3], [3.72, 8.81, 15.3], [-8.58, 6.7, 16.79], [0.11, 10.08, 16.79], [2.82, 8.65, 17.05], [0.0, 12.03, 17.05], [2.94, 10.61, 17.31], [5.53, 7.23, 17.31], [0.89, 11.88, 18.8], [1.93, 8.5, 18.8], [4.75, 9.55, 19.33], [-7.58, 6.17, 19.33], [2.71, 10.82, 20.82], [0.11, 7.44, 20.82], [-8.47, 6.02, 21.08], [-0.0, 9.4, 21.08], [2.94, 7.97, 21.34], [-5.76, 4.59, 21.34], [0.87, 9.21, 22.86], [-9.34, 5.88, 22.86], [4.78, 6.67, 23.38], [3.56, 10.15, 23.25], [2.82, 7.96, 24.94], [-0.07, 11.34, 24.56], [2.91, 9.93, 25.09], [-0.02, 6.56, 25.2], [-8.37, 5.14, 25.43], [5.59, 8.49, 25.36], [0.36, 12.6, 26.89], [2.35, 9.72, 26.99], [-0.59, 4.39, 7.12], [9.12, 7.74, 7.13], [-2.87, 5.53, 8.66], [5.72, 8.91, 8.64], [8.46, 7.5, 8.96], [-5.62, 4.12, 8.95], [-2.78, 2.71, 9.19], [-0.02, 6.09, 9.2], [-4.91, 3.85, 10.78], [7.74, 7.26, 10.78], [-0.85, 1.32, 11.25], [-1.96, 4.68, 11.25], [-2.94, 2.58, 12.77], [-5.53, 5.96, 12.77], [-2.82, 4.53, 13.03], [5.65, 7.91, 13.03], [-2.71, 6.49, 13.29], [-0.11, 3.11, 13.29], [6.54, 7.76, 14.78], [-3.72, 4.38, 14.78], [-0.89, 5.43, 15.3], [-1.93, 2.05, 15.3], [-2.94, 6.7, 16.79], [-5.53, 3.32, 16.79], [-2.82, 1.9, 17.05], [-5.65, 5.28, 17.05], [-2.71, 3.85, 17.31], [-0.11, 0.47, 17.31], [-4.75, 5.12, 18.8], [7.58, 8.5, 18.8], [-0.89, 2.79, 19.33], [-1.93, 6.17, 19.33], [-2.94, 4.06, 20.82], [5.76, 7.44, 20.82], [-2.82, 6.02, 21.08], [5.65, 9.4, 21.08], [8.58, 7.97, 21.34], [-0.11, 4.59, 21.34], [6.53, 9.23, 22.85], [-3.69, 5.85, 22.86], [10.53, 6.98, 23.28], [-1.86, 3.31, 23.45], [8.36, 7.98, 24.96], [-5.61, 4.61, 24.84], [-2.87, 3.21, 25.14], [5.67, 6.51, 25.12], [-2.76, 5.18, 25.39], [-0.14, 1.63, 25.69], [-4.87, 6.43, 26.92], [-3.9, 3.19, 26.84], [3.67, 4.64, 46.64], [-0.08, 2.68, 46.64], [-7.74, 7.04, 46.6], [-1.38, 4.81, 44.9], [2.38, 2.51, 44.89], [-6.44, 9.45, 43.15], [1.08, 4.64, 43.14], [-10.07, 7.04, 43.18], [-0.05, 2.4, 39.74], [7.49, 7.17, 39.74], [-0.17, 11.56, 39.71], [2.43, 2.55, 38.01], [9.96, 7.02, 37.99], [-10.15, 7.18, 36.26], [-6.4, 9.16, 36.25], [1.27, 4.78, 36.28], [7.54, 6.85, 32.83], [0.04, 11.75, 32.94], [-0.2, 2.56, 32.95], [10.06, 7.09, 31.12], [2.46, 11.53, 31.09], [-2.52, 11.86, 29.27], [-9.98, 7.09, 29.56], [-2.41, 2.53, 29.45], [-3.85, 4.64, 46.64], [3.68, 9.44, 46.64], [7.32, 7.04, 46.6], [2.38, 11.57, 44.9], [6.14, 9.27, 44.89], [-2.68, 2.69, 43.15], [-6.45, 4.64, 43.14], [4.98, 7.04, 43.18], [3.71, 9.16, 39.74], [-0.04, 7.17, 39.74], [3.59, 4.8, 39.71], [6.2, 9.31, 38.01], [2.43, 7.02, 37.99], [4.91, 7.18, 36.26], [-2.64, 2.4, 36.25], [-6.26, 4.78, 36.28], [-0.01, 6.84, 32.97], [3.89, 4.94, 32.85], [3.63, 9.32, 32.89], [2.44, 7.07, 31.17], [6.26, 4.81, 30.91], [1.29, 4.8, 29.57], [4.86, 7.03, 29.4], [1.05, 9.27, 29.66], [-0.09, 11.4, 46.64], [-3.85, 9.44, 46.64], [-0.21, 7.04, 46.6], [6.14, 4.81, 44.9], [-1.38, 9.27, 44.89], [1.09, 9.45, 43.15], [-2.68, 11.4, 43.14], [-2.55, 7.04, 43.18], [-3.82, 9.16, 39.74], [-7.57, 7.17, 39.74], [-3.94, 4.8, 39.71], [-1.33, 9.31, 38.01], [-5.1, 7.02, 37.99], [-2.62, 7.18, 36.26], [1.13, 9.16, 36.25], [-2.49, 11.54, 36.28], [-7.39, 6.88, 32.8], [-3.78, 4.98, 32.78], [-3.86, 9.29, 32.61], [-5.03, 7.04, 30.85], [-1.26, 4.76, 31.1], [-6.41, 4.81, 29.32], [-2.49, 6.8, 29.25], [-6.16, 9.32, 29.21]], "relaxed_positions_A": [[-0.59, 11.15, 7.12], [-2.17, 7.74, 7.13], [8.42, 5.53, 8.66], [-5.58, 8.91, 8.64], [-2.84, 7.5, 8.96], [5.68, 4.12, 8.95], [-2.78, 9.47, 9.19], [-0.02, 12.85, 9.2], [6.38, 3.85, 10.78], [-3.56, 7.26, 10.78], [-0.85, 8.08, 11.25], [-1.96, 11.44, 11.25], [-2.94, 9.34, 12.77], [5.76, 5.96, 12.77], [-2.82, 11.29, 13.03], [-5.65, 7.91, 13.03], [8.58, 6.49, 13.29], [-0.11, 9.87, 13.29], [-4.75, 7.76, 14.78], [-3.72, 11.14, 14.78], [-0.89, 12.19, 15.3], [-1.93, 8.81, 15.3], [8.36, 6.7, 16.79], [-5.53, 10.08, 16.79], [-2.82, 8.65, 17.05], [5.65, 5.28, 17.05], [-2.71, 10.61, 17.31], [-0.11, 7.23, 17.31], [6.54, 5.12, 18.8], [-3.72, 8.5, 18.8], [-0.89, 9.55, 19.33], [9.36, 6.17, 19.33], [-2.94, 10.82, 20.82], [-5.53, 7.44, 20.82], [8.47, 6.02, 21.08], [-5.65, 9.4, 21.08], [-2.71, 7.97, 21.34], [-0.11, 11.35, 21.34], [-4.77, 9.23, 22.82], [7.59, 5.84, 22.82], [-0.84, 6.72, 23.42], [-2.01, 10.1, 23.35], [-2.87, 8.0, 24.96], [5.73, 4.64, 25.01], [-2.82, 9.96, 25.13], [-5.66, 6.67, 25.13], [-2.75, 11.91, 25.36], [-0.07, 8.62, 25.33], [6.64, 6.5, 26.82], [-3.63, 9.77, 26.9], [5.05, 4.39, 7.12], [-7.82, 7.74, 7.13], [2.77, 5.53, 8.66], [0.07, 2.15, 8.64], [-8.48, 7.5, 8.96], [0.03, 4.12, 8.95], [2.86, 2.71, 9.19], [5.63, 6.09, 9.2], [0.73, 3.85, 10.78], [-9.2, 7.26, 10.78], [-6.5, 8.08, 11.25], [3.69, 4.68, 11.25], [2.71, 2.58, 12.77], [0.11, 5.96, 12.77], [2.82, 4.53, 13.03], [0.0, 1.15, 13.03], [2.94, 6.49, 13.29], [-5.76, 9.87, 13.29], [0.89, 1.0, 14.78], [1.93, 4.38, 14.78], [4.75, 5.43, 15.3], [-7.58, 8.81, 15.3], [2.71, 6.7, 16.79], [0.11, 3.32, 16.79], [2.82, 1.9, 17.05], [0.0, 5.28, 17.05], [2.94, 3.85, 17.31], [-5.76, 7.23, 17.31], [0.89, 5.12, 18.8], [1.93, 1.74, 18.8], [-6.54, 9.55, 19.33], [3.72, 6.17, 19.33], [2.71, 4.06, 20.82], [0.11, 0.68, 20.82], [2.82, 6.02, 21.08], [0.0, 2.64, 21.08], [-8.36, 7.97, 21.34], [5.53, 4.59, 21.34], [0.89, 2.46, 22.82], [1.95, 5.85, 22.83], [-6.54, 6.83, 23.37], [3.64, 3.4, 23.44], [-8.55, 8.02, 25.01], [0.07, 4.69, 25.18], [2.82, 3.22, 25.22], [-0.07, 13.39, 25.04], [2.89, 5.17, 25.5], [-5.73, 8.62, 25.36], [0.81, 6.65, 26.97], [2.03, 2.99, 26.98], [-6.24, 4.39, 7.12], [3.47, 7.74, 7.13], [-8.52, 5.53, 8.66], [0.07, 8.91, 8.64], [2.81, 7.5, 8.96], [0.03, 10.88, 8.95], [2.86, 9.47, 9.19], [-5.66, 6.09, 9.2], [0.73, 10.61, 10.78], [2.09, 7.26, 10.78], [4.8, 8.08, 11.25], [-7.61, 4.68, 11.25], [2.71, 9.34, 12.77], [0.11, 12.72, 12.77], [2.82, 11.29, 13.03], [0.0, 7.91, 13.03], [-8.36, 6.49, 13.29], [5.53, 9.87, 13.29], [0.89, 7.76, 14.78], [1.93, 11.14, 14.78], [-6.54, 5.43, 15.3], [3.72, 8.81, 15.3], [-8.58, 6.7, 16.79], [0.11, 10.08, 16.79], [2.82, 8.65, 17.05], [0.0, 12.03, 17.05], [2.94, 10.61, 17.31], [5.53, 7.23, 17.31], [0.89, 11.88, 18.8], [1.93, 8.5, 18.8], [4.75, 9.55, 19.33], [-7.58, 6.17, 19.33], [2.71, 10.82, 20.82], [0.11, 7.44, 20.82], [-8.47, 6.02, 21.08], [0.0, 9.4, 21.08], [2.94, 7.97, 21.34], [-5.76, 4.59, 21.34], [0.88, 9.23, 22.82], [-9.36, 5.85, 22.82], [4.73, 6.72, 23.42], [3.71, 10.19, 23.31], [2.77, 8.08, 24.95], [0.02, 11.45, 24.73], [2.86, 10.05, 25.09], [-0.0, 6.66, 25.2], [-8.37, 5.23, 25.34], [5.55, 8.56, 25.34], [0.74, 13.08, 26.78], [2.06, 9.91, 26.86], [-0.59, 4.39, 7.12], [9.12, 7.74, 7.13], [-2.87, 5.53, 8.66], [5.72, 8.91, 8.64], [8.46, 7.5, 8.96], [-5.62, 4.12, 8.95], [-2.78, 2.71, 9.19], [-0.02, 6.09, 9.2], [-4.91, 3.85, 10.78], [7.74, 7.26, 10.78], [-0.85, 1.32, 11.25], [-1.96, 4.68, 11.25], [-2.94, 2.58, 12.77], [-5.53, 5.96, 12.77], [-2.82, 4.53, 13.03], [5.65, 7.91, 13.03], [-2.71, 6.49, 13.29], [-0.11, 3.11, 13.29], [6.54, 7.76, 14.78], [-3.72, 4.38, 14.78], [-0.89, 5.43, 15.3], [-1.93, 2.05, 15.3], [-2.94, 6.7, 16.79], [-5.53, 3.32, 16.79], [-2.82, 1.9, 17.05], [-5.65, 5.28, 17.05], [-2.71, 3.85, 17.31], [-0.11, 0.47, 17.31], [-4.75, 5.12, 18.8], [7.58, 8.5, 18.8], [-0.89, 2.79, 19.33], [-1.93, 6.17, 19.33], [-2.94, 4.06, 20.82], [5.76, 7.44, 20.82], [-2.82, 6.02, 21.08], [5.65, 9.4, 21.08], [8.58, 7.97, 21.34], [-0.11, 4.59, 21.34], [6.53, 9.21, 22.82], [-3.71, 5.84, 22.82], [10.37, 6.89, 23.28], [-1.86, 3.42, 23.45], [8.36, 8.08, 25.02], [-5.59, 4.7, 24.97], [-2.86, 3.29, 25.14], [5.67, 6.61, 25.14], [-2.75, 5.24, 25.36], [-0.12, 1.8, 25.43], [-4.79, 6.54, 26.86], [-3.88, 3.22, 26.8], [3.68, 4.64, 46.74], [-0.08, 2.68, 46.74], [-7.74, 7.04, 46.7], [-1.38, 4.81, 45.0], [2.38, 2.51, 44.99], [-6.44, 9.45, 43.25], [1.09, 4.64, 43.24], [-10.07, 7.03, 43.28], [-0.05, 2.4, 39.83], [7.49, 7.17, 39.84], [-0.17, 11.56, 39.81], [2.43, 2.55, 38.11], [9.96, 7.02, 38.08], [-10.15, 7.18, 36.36], [-6.4, 9.16, 36.35], [1.28, 4.78, 36.38], [7.5, 6.89, 32.93], [0.03, 11.7, 33.03], [-0.17, 2.57, 33.03], [10.04, 7.08, 31.3], [2.49, 11.52, 31.27], [-2.53, 11.81, 29.42], [-10.0, 7.04, 29.69], [-2.35, 2.5, 29.51], [-3.85, 4.64, 46.74], [3.68, 9.44, 46.74], [7.32, 7.04, 46.7], [2.38, 11.57, 45.0], [6.15, 9.27, 44.99], [-2.68, 2.69, 43.25], [-6.44, 4.64, 43.24], [4.99, 7.03, 43.28], [3.72, 9.16, 39.83], [-0.03, 7.17, 39.84], [3.6, 4.8, 39.81], [6.2, 9.31, 38.11], [2.43, 7.02, 38.08], [4.91, 7.18, 36.36], [-2.63, 2.4, 36.35], [-6.25, 4.78, 36.38], [-0.04, 6.88, 33.02], [3.84, 4.9, 32.95], [3.69, 9.31, 32.96], [2.45, 7.06, 31.32], [6.25, 4.79, 31.11], [1.26, 4.85, 29.63], [4.86, 6.97, 29.48], [1.14, 9.28, 29.72], [-0.09, 11.4, 46.74], [-3.84, 9.44, 46.74], [-0.21, 7.04, 46.7], [6.15, 4.81, 45.0], [-1.38, 9.27, 44.99], [1.09, 9.45, 43.25], [-2.68, 11.4, 43.24], [-2.54, 7.03, 43.28], [-3.81, 9.16, 39.83], [-7.56, 7.17, 39.84], [-3.93, 4.8, 39.81], [-1.33, 9.31, 38.11], [-5.1, 7.02, 38.08], [-2.62, 7.18, 36.36], [1.13, 9.16, 36.35], [-2.49, 11.54, 36.38], [-7.42, 6.91, 32.91], [-3.8, 4.95, 32.87], [-3.86, 9.28, 32.76], [-5.04, 7.05, 31.05], [-1.27, 4.75, 31.23], [-6.42, 4.88, 29.38], [-2.53, 6.81, 29.34], [-6.16, 9.32, 29.33]], "largest_force_eV_per_A": 0.072}, "run_times": ["structure search with the learned potential PET-MAD and D3 (272 atoms): 734 s on 16 vCPUs (AMD EPYC).", "r²SCAN+rVV10 potentials and edges of a bulk crystal in our DFT code, 2 runs (8 to 10 atoms): 7 to 11 s each on 16 vCPUs (AMD EPYC).", "HSE06 band edges of a bulk crystal in our DFT code, 2 runs (8 to 10 atoms): 10 to 19 s each on 16 vCPUs (AMD EPYC, Intel Xeon).", "r²SCAN+rVV10 relaxation of a slab in our DFT code, 3 runs (72 to 272 atoms): 73 to 1,842 s each on 16 vCPUs (Intel Xeon).", "r²SCAN+rVV10 single point of a slab in our DFT code, 3 runs (72 to 272 atoms): 64 to 652 s each on 16 vCPUs (Intel Xeon)."]}